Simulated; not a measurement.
{"series": "Thermal ALD from RuO4 and Al(CH3CH(CH2)CH3)3", "what_changes": "the film or its face", "about": "These values are gathered from the members' own records, and the series may have further members that aren't given here. A pair of members is compared in the methods that have both. The methods disagree on it if two put it in opposite orders, each by more than any stated margin, and it's otherwise too close to tell if one is within that margin. Signs are counted likewise. A percentage is null where the mean size is within the margin. Agreement between methods doesn't show that they're right.", "quantities": [{"quantity": "the width of the film's window of self-limited growth up to 400 °C, in K (25 for each temperature in it)", "methods_and_checks": ["Our own mean-field simulations of thermal ALD on one face of the film, every 25 °C from 50 to 650 °C, with rate constants from plane-wave DFT: rev-vdW-DF2's structures and vibrations, and each functional's single points. Doses are 10 Pa of the precursor for 2 s and 100 Pa of each co-reactant for 10 s. optB88-vdW is close kin to rev-vdW-DF2, and RPBE has no dispersion, which can give a molecule a false barrier to landing. The model has only the film's own surface and buries free carbon only where a quantity says so, so it can miss the decomposition that ends a real window. It assumes that by-products never return, so that an uphill cycle can run, that a dose of Si or B limits itself, and that just one layer of a compound film can react in a cycle, and mixes freely. It also assumes that H and a co-reactant's own species don't crowd the precursor's, though in DFT's layers they do. Many windows rest on that, so a note gives rev-vdW-DF2's value with shared crowding where it differs. Each cycle has its own list of steps, whose choice can change a carbon-bearing precursor's growth hundreds of times, and decide whether there is any. A full layer can jam, since a step's products need their whole size in it, which can give a false lack of growth. Growth can be very sensitive to those sizes: making one residue 7% smaller cut one cycle's a hundredfold, and giving fragments that differ only in H their own sizes, in place of one, moved some onsets by over 200 K, in several functionals alike. Growth counts as the film's where it's near its composition, the precursor doesn't go on depositing with its residues, and no one foreign solid stays favoured, with over one atom a nm² of its foreign elements on the face, through all the doses (in unlimited growth, the precursor's) of the last cycle, or of most of the last ones where they swing. One usually is after some dose, so a real film may be impure. Growth doesn't count as self-limited where a longer dose of the precursor, or of a co-reactant with Al or Zn, was found to raise the deposit steeply, to several layers. All four functionals put every checked deposition from a halide, a carbonyl or RuO4 too far uphill, by about half of its enthalpy's mean size, so a lack of growth, or etching, may be false even where they agree. This model missed our pass mark against published processes (70% of each outcome right, and temperatures within 50 K, better than guessing their median and 75% in order). So did an earlier version, whose cases guided its changes. It ran at its own doses, on flat faces, and is fitted to no case, but wasn't built blind to any. Growth counted, self-limited or not, at any temperature that the paper tried, unless one foreign solid stayed favoured. The figures are rev-vdW-DF2's. Its new cases are too few for a pass. Of 6 processes that grew the metal, it grew it in 3, but all of those are just old cases with one more dose. In 6 that grew an oxide or a nitride, it grew no metal, but nothing else either. For 7 precursors, its temperatures of decomposition were a mean 219 K from the published ones (42% of the absolute temperature; +162 K with its sign), or 120 K (23%; +40 K) if their carbon can become graphite, against 85 K for guessing their median. Many of the published ones are only upper bounds, and one is disputed. On the old cases, which are no test of the changes, it grew the metal in 19 of the 24 that did (RPBE in 4, and rev-vdW-DF2 in 2 if every adsorbate crowds every other), and wrongly in 3 of the 11 that didn't. It was off by 78 K (16%; +58 K) in 18 lowest reported temperatures of growth, against 47 K for guessing, and by 267 K (50%; +255 K) in 8 of decomposition, or 126 K (24%; +37 K) with graphite, against 86 K. Temperatures outside 50 to 650 °C count as those ends, and without graphite 9 of the 15 precursors didn't decompose below 650 °C. Most of the processes that grew the metal burn the ligands of Ru, Rh or Ir, and none confirms the model's growth from a chloride, or of a silicide or an aluminide. The model also missed our pass mark on published processes for Co, Cu, Ni, Pt, W and four nitrides, with no silicide or aluminide among them. They were listed beforehand, but the model was then changed after runs on closely related cycles, and a few weren't calculated. In rev-vdW-DF2 it grew the metal in 13 of 15 that did (7 if every adsorbate crowds every other, and 4 in RPBE), though two of those were only a Cu precursor's own decomposition. The count stayed at 13 until more of nitrogen's steps were added, which made it 14, but that came after these results had been seen, so the gain is no test. It grew the metal in just 2 of 12 more that had been set aside as poorer tests. It grew a conducting nitride in 2 of 10 that did, and only from 450 °C. Of 28 that gave an oxide, another nitride or nothing, it wrongly grew the conductor in 11 (4 with that crowding), and nothing in 14. With O₂ or O₃ as the only co-reactant, all 12 processes of Co, Cu, Ni and W really gave oxides, but it gave the metal in 7. It was off by a mean 122 K (23% of the absolute temperature; +89 K with its sign) in 11 lowest reported temperatures of growth, most of all on the nitrides, against 79 K for guessing their median. In 11 temperatures of decomposition, many only bounds and none on Cu or Ni, it was off by 264 K (51%; +264 K), or 135 K (26%; +84 K) with graphite, against 66 K. Those figures count as 650 °C the 2 that didn't grow below that, and the 7 that didn't decompose (1 with graphite)."], "members": [{"member": "RuAl(100)", "note": "Near or below the simulated amounts of O*, DFT's layers rebuild the face or react, so their saturation is unsure, and a real face may go on reacting.", "rev-vdW-DF2": 0.0, "r²SCAN+rVV10": 0.0, "optB88-vdW": 0.0, "RPBE": 0.0}, {"member": "RuAl(110)", "note": "RuO3 leaves as fast as its vapour pressure in the model allows at 425 to 450 °C in rev-vdW-DF2; 625 to 650 °C in r²SCAN+rVV10; 450 to 475 and 525 °C in optB88-vdW. That rate is an upper bound, and the pressure can be several powers of ten off, so any etching, onset or end of growth there is unsure. Near or below the simulated amounts of O*, DFT's layers rebuild the face or react, so their saturation is unsure, and a real face may go on reacting.", "rev-vdW-DF2": 0.0, "r²SCAN+rVV10": 0.0, "optB88-vdW": 0.0, "RPBE": 0.0}], "agreement": {"margin": 25.0, "all methods but RPBE": {"on_each_member's_sign": {"agree": 0, "disagree": 0, "too_close_to_tell": 2}, "on_each_pair's_order": {"agree": 0, "disagree": 0, "too_close_to_tell": 1}}, "all methods": {"on_each_member's_sign": {"agree": 0, "disagree": 0, "too_close_to_tell": 2}, "on_each_pair's_order": {"agree": 0, "disagree": 0, "too_close_to_tell": 1}}, "r²SCAN+rVV10 against rev-vdW-DF2": {"on_each_member's_sign": {"agree": 0, "disagree": 0, "too_close_to_tell": 2}, "on_each_pair's_order": {"agree": 0, "disagree": 0, "too_close_to_tell": 1}, "mean_difference": 0.0, "mean_absolute_difference_as_percent_of_the_mean_size": null, "mean_absolute_difference_in_changes_between_members_as_percent_of_their_mean_size": null}, "optB88-vdW against rev-vdW-DF2": {"on_each_member's_sign": {"agree": 0, "disagree": 0, "too_close_to_tell": 2}, "on_each_pair's_order": {"agree": 0, "disagree": 0, "too_close_to_tell": 1}, "mean_difference": 0.0, "mean_absolute_difference_as_percent_of_the_mean_size": null, "mean_absolute_difference_in_changes_between_members_as_percent_of_their_mean_size": null}, "RPBE against rev-vdW-DF2": {"on_each_member's_sign": {"agree": 0, "disagree": 0, "too_close_to_tell": 2}, "on_each_pair's_order": {"agree": 0, "disagree": 0, "too_close_to_tell": 1}, "mean_difference": 0.0, "mean_absolute_difference_as_percent_of_the_mean_size": null, "mean_absolute_difference_in_changes_between_members_as_percent_of_their_mean_size": null}}}]}